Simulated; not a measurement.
{"formula": "K2PdRh2O6", "space_group": "C2/m", "property": "effective masses", "method": {"name": "r²SCAN without spin–orbit coupling or phonons, as the bare bands' conductivity masses, averaged over each edge's carriers at 300 K", "program": "The DFT code and BoltzTraP2 26.3.1"}, "notes": ["A carrier's mass is the harmonic mean over directions.", "The distance to the next band is the least at one k-point, among the states within 0.1 eV of the edge.", "Coordinates of k are in the reciprocal axes of the conventional cell."], "caution": "Some of these results are doubtful; see the notes after them.", "values": {"electron_mass_mₑ": 3.9, "electron_masses_by_direction_mₑ": {"at 8° from the normal to the bc plane": 2.9, "along b": 3.5, "at 8° from c": 7.5}, "electron_density_of_states_mass_mₑ": 9.1, "effective_density_of_conduction_states_at_300_K_per_cm3": 6.9e+20, "conduction_bottom_at": "near k = (0.16, 1, 0.29)", "distance_to_the_next_conduction_band_eV": 0.0, "hole_mass_mₑ": 8.8, "hole_masses_by_direction_mₑ": {"along a": 6.6, "along b": 6.9, "normal to the ab plane": 22}, "hole_density_of_states_mass_mₑ": 17, "effective_density_of_valence_states_at_300_K_per_cm3": 1.8e+21, "valence_top_at": "near k = (0.21, 0.04, −0.54)", "distance_to_the_next_valence_band_eV": 0.19}, "structure": {"cell": {"a": 5.376, "b": 9.322, "c": 6.233, "beta": 107.04}, "sites": [["K", "4g", 0, 0.1681, 0], ["Pd", "2c", 0, 0, 0.5], ["Rh", "4h", 0, 0.3337, 0.5], ["O", "4i", 0.2753, 0, 0.3324], ["O", "8j", 0.2226, 0.166, 0.6667]], "relaxed_in": "r²SCAN", "starting_structure": "a guess, made by putting other elements into another crystal's structure, and relaxing or resizing it with learned potentials"}, "ground_state": {"method": "r²SCAN", "program": "dft", "energy_above_hull_meV_per_atom": 0, "magnetic_order": "none"}, "notes_on_the_results": {"notes": ["HSE06 puts the valence top near k = (0.24, 0, 0.34), so the holes' masses may differ from these.", "The gap of these bands, 1.06 eV, is well under HSE06's with spin–orbit coupling, 2.29, but HSE06 can overstate the gaps of such compounds, so either may be the nearer.", "The remaining notes are on the crystal's structure and ground state.", "In our tests on compounds of Rh, Ir, Pd, Pt or Au with oxygen or a halogen, so narrow a gap in r²SCAN was typically 45 to 65% narrower than HSE06's, which may itself be too wide."], "on_the_method": {"known_error": "We have no test on bands as narrow as its electrons' and holes', whose masses depend strongly on the functional, and whose real carriers often hop as small polarons."}}, "run_times": {"this_property": ["r²SCAN single point with band energies, 2 runs (11 atoms, 80 k-points): 14 s (bands at 2 k-points) and 26 s (bands at 114 k-points) on 4 vCPUs (Intel Xeon).", "r²SCAN single point with band energies, 4 runs (11 atoms, 80 k-points): from 11 s (bands at 159 k-points) to 18 s (bands at 292 k-points) on 16 vCPUs (Intel Xeon), summing to 57 s.", "BoltzTraP2, band interpolation and Boltzmann transport (11 atoms, 5 bands, 525 irreducible k-points): 8 s on 4 vCPUs (AMD EPYC).", "Together these used 18 vCPU-minutes."]}}